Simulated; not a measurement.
{"formula": "Fr2S3", "space_group": "Cmc2_1", "property": "orbital make-up of the electronic states", "method": {"name": "r²SCAN+rVV10, with Löwdin's projections of the states", "program": "our DFT code", "known_error": "In our tests on 61 crystals, our DFT code and VASP agreed within 0.05 eV on a centre and 1 point on a share nine times in ten, but another choice of orbitals often changes a share by 10 to 60% of itself, and typically moves a centre by 0.1 eV, or by 0.3 for an early metal's d and 0.7 for a metal's p."}, "notes": ["Our DFT code projects the states on free atoms' orbitals, made orthogonal by Löwdin's method, and our own script averages over energy, so counts and shares are approximate.", "A shell's centre is the mean energy of the middle 80% of its filled states, over all its element's atoms, and its marks are the means around their 10% and 90% points. Its count includes its share of the bonds, so a formally empty shell has one too.", "Energies are from the valence-band top, and states are counted down to −17 eV. A shell may have gaps between its marks, so its centre is a mean and needn't be a level. Weight in a distant band can pull a mark far out, and the centre too.", "The shares of the highest filled and the lowest empty state are means over any states that are degenerate with them. Those within 0.3 eV can differ, since a flatter band nearby can outweigh that state.", "The rest of the states lies in shells that aren't named, such as most elements' outer s, or in no orbital, as between the atoms. At the lowest empty state it is so large that the named shells are a poor description. Most metals' empty p shells aren't projected on, so their neighbours' counts and shares take in part of that weight.", "The values leave out spin–orbit coupling.", "The remaining notes are on the crystal's structure and ground state.", "Nearly all the compounds of Fr from which the hull is built are copies of like elements' compounds, so a missing competing phase is likelier than usual.", "The gap in r²SCAN+rVV10 is typically 20 to 30% too narrow, by our tests."], "values": {"filled_shells": {"S 3p": {"electrons_per_atom": 4.6, "centre_eV": -2.73, "lower_mark_eV": -7.2, "upper_mark_eV": -0.4}}, "shares_within_0.3_eV_of_the_valence_band_top_percent": {"S 3p": 93, "the rest": 7}, "shares_within_0.3_eV_of_the_conduction_band_bottom_percent": {"S 3p": 62, "the rest": 38}, "shares_of_the_highest_filled_state_percent": {"S 3p": 95, "the rest": 5}, "shares_of_the_lowest_empty_state_percent": {"S 3p": 58, "the rest": 42}}, "structure": {"cell": {"a": 7.681, "b": 11.291, "c": 8.092}, "sites": [["Fr", "4a", 0, 0.0686, 0], ["Fr", "4a", 0, 0.3998, 0.2241], ["S", "4a", 0, 0.2924, 0.6951], ["S", "8b", 0.2189, 0.3321, 0.8377]], "relaxed_in": "r²SCAN+rVV10", "starting_structure": "a guess, made by putting other elements into another crystal's structure, with its cell estimated from like compounds, by learned potentials and a fit to DFT's volumes"}, "ground_state": {"method": "r²SCAN+rVV10", "program": "our DFT code", "energy_above_hull_meV_per_atom": 0, "magnetic_order": "none"}, "run_times": {"this_property": ["Our DFT code, r²SCAN+rVV10 single point with density of states (10 atoms, 48 k-points, 567-point k-mesh for the density of states): 30 s on 16 vCPUs (AMD EPYC)."]}}